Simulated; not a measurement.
{"material": "P6/mmm AlB₂(0001) on Pnma YF₃(010)", "family": "metals on semiconductors and insulators", "design": {"substrate": "YF3", "film": "AlB2", "fit": 1}, "method": "One abrupt interface between two stoichiometric slabs in vacuum, at 0 K, with the film strained to the substrate. Indices are on the axes of each space group's standard setting. Each crystal was relaxed beforehand in r²SCAN+rVV10 in VASP. The learned potential PET-MAD ranked its faces and endings, and with D3 chose the arrangement, and but for magnetic metals and some other magnets set the film's thinning and inner displacements and each slab's far face, which DFT holds as they are. r²SCAN+rVV10 in our DFT code (PAW, 480 eV, dipole correction) relaxed up to 6 Å on each side of the interface, and the same atoms of each slab alone, for up to three pairs of endings. The values are those of the pair with the highest work of separation less the cost of its two cuts, which is the potential's less what the bare slabs gain in DFT. Band edges are those of the unstrained bulk crystals in HSE06, plus any spin–orbit shift from r²SCAN in VASP, lined up by the atoms' potentials in each slab's middle, and followed to the interface along any field there.", "check_against_measurements": {"summary": "The barriers were compared with published measurements on 249 pairs, whatever face was measured and with a pair's two barriers related by its measured gap, and were 0.45 eV off for electrons and 0.53 for holes (root mean square), with the largest misses on wide gaps. Their differences between two substrates under one metal beat predicting none, though for electrons only narrowly without the gaps of over 5 eV, but those between two metals on one substrate didn't: they were 0.44 eV off against 0.38, though 70% of those measured at 0.2 eV or more had the right sign. The works were compared with those of 62 pairs, mostly from liquid drops on ceramics or glass and then raised by 28% (the median by which the solid metals' calculated surface energies exceed their liquids' measured surface tensions), and were 0.76 J/m² too high on average, most of all on nitrides, SiC and diamond, and their differences were worse than predicting none (1.04 against 0.54 J/m²). The dipole is unchecked. Where two metals' barriers were calculated to differ by 0.65 eV or more, the measured difference was typically a third of that, so a ranking of metals is the calculation's, and may not hold in real contacts. The 25 electron barriers that were calculated at 0.6 eV or less, with 1.5 eV or more for holes, were 0.5 eV too low on average. About a fifth of the library was added after this comparison: most of its magnets, ordered alloys and semimetals, every crystal of over 24 atoms, and those with Pr, Nd or a noble gas. Eleven electron barriers with those metals, seven of them Cr's, were then 0.77 eV off, or 0.43 without Cr on BN, which was 2.2 eV too low. Three more were stopped unfinished.", "properties": {"electron barrier": {"bar": "missed, with an error in a change of substrate of 0.63 eV, against a bar of 0.40 and 1.31 for predicting no change", "least_change_taken_as_resolved": "0.65 eV"}, "hole barrier": {"bar": "missed, with an error in a change of substrate of 0.80 eV, against a bar of 0.40 and 1.71 for predicting no change", "least_change_taken_as_resolved": "0.8 eV"}}, "failed": {"a barrier's change between two metals on one substrate": "an error of 0.44 eV, against a bar of 0.40 and 0.38 for predicting no change", "work of separation": "an error in a change of 1.04 J/m², against a bar of 0.45 and 0.54 for predicting no change"}}, "known_limit": "Against measurements of liquid metals on crystals with a gap, this method's works of separation did worse than predicting no change. They are those of ideal, clean faces, and can be many times the measured ones, above all on diamond, SiC and nitrides.", "warnings": ["Nothing tests how far the two crystals would react in time, or whether this interface could be grown. Other faces, endings or oxygen contents can give very different values."], "substrate": {"formula": "YF3", "space_group": "Pnma", "lattice_lengths_A": [6.37, 6.835, 4.34], "face": "(010)", "cells_in_the_ending": 1, "outer_planes_before_relaxing": "F₂, Y₂F₂ at 1.3 Å, F₂ at 2.6 Å", "on_the_relaxed_bare_face": "each element's outermost atom lies at a depth of 0.0 Å for F and 1.3 Å for Y", "hse06_gap_eV": 10.31, "r2scan_rvv10_gap_without_spin_orbit_coupling_eV": 8.72, "spin_orbit_coupling_included": true, "bare_ionisation_energy_eV": 10.79, "bare_electron_affinity_eV": 0.48}, "film": {"formula": "AlB2", "space_group": "P6/mmm", "lattice_lengths_A": [2.988, 2.988, 3.265], "face": "(0001)", "cells_in_the_ending": 1, "outer_planes_before_relaxing": "B₂, Al at 1.6 Å", "on_the_relaxed_bare_face": "each element's outermost atom lies at a depth of 0.0 Å for B and 1.5 Å for Al", "note": "The lattice lengths are the unstrained crystal's, and the bare levels the strained film's.", "bare_work_function_eV": 6.02}, "fit": "11 cells of AlB₂(0001) on 3 of YF₃(010), with [5-4-10] along [101], in 82.9 Å² and 276 atoms; the film is strained by +0.2% and −2.8% in the plane and +0.4% along its normal", "values": {"electron_barrier_eV": 5.5, "hole_barrier_eV": 4.81, "work_of_separation_J_per_m2": 0.28, "shortest_distance_across_A": 2.83, "interface_dipole_eV": 0.05}, "standard_errors": {}, "definitions": {"electron_barrier_eV": "The substrate's conduction edge less the Fermi level.", "hole_barrier_eV": "The Fermi level less the substrate's valence edge.", "work_of_separation_J_per_m2": "The energy to part the interface into two relaxed slabs, with the film still strained.", "shortest_distance_across_A": "The shortest distance between an atom of the substrate and one of the film.", "interface_dipole_eV": "How far joining raises the film's levels against the substrate's, from where a common vacuum level puts them."}, "search": ["the learned potential PET-MAD, with D3's dispersion, relaxed 32 placings of 2 pairs of endings, and has a work of separation of 0.33 J/m² for this one", "YF₃ ends, before relaxing and in one cell of its face, in F₂, Y₂F₂ at 1.3 Å, F₂ at 2.6 Å", "AlB₂ ends, before relaxing and in one cell of its face, in B₂, Al at 1.6 Å"], "other_endings": ["in the same DFT with AlB₂ ending in Al, B₂ at 1.6 Å, which ranks 0.06 J/m² behind: electron barrier 2.91 eV, hole barrier 7.40 eV, dipole +0.98 eV and work of separation 0.23 J/m², with a bare work function of 4.37 eV for AlB₂ and Al–F nearest across (its joined cell's furthest atom, of Al, moved 0.78 Å)"], "bonding": "shortest distance across 2.83 Å (B–F, the film's atom first); contacts within 1.17 times their covalent radii and 0.7 Å of both atoms' shortest: none", "structure": {"cell_A": [[4.34, 6.37, 0.0], [-8.679, 6.37, 0.0], [0.0, 0.0, 48.0]], "symbols": "F F Y Y F F F F F F Y Y F F F F F F Y Y F F F F F F Y Y F F F F F F Y Y F F F F F F Y Y F F F F F F Y Y F F F F F F Y Y F F F F F F Y Y F F F F F F Y Y F F F F F F Y Y F F F F F F Y Y F F F F F F Y Y F F F F F F Y Y F F F F F F Y Y F F F F F F Y Y F F F F F F Y Y F F F F F F Y Y F F F F Al B B Al B B Al B B Al B B Al B B Al B B Al B B Al B B Al B B Al B B Al B B Al B B Al B B Al B B Al B B Al B B Al B B Al B B Al B B Al B B Al B B Al B B Al B B Al B B Al B B Al B B Al B B Al B B Al B B Al B B Al B B Al B B Al B B Al B B Al B B Al B B Al B B Al B B Al B B Al B B Al B B Al B B Al B B Al B B", "substrate_atoms": 144, "positions_from_the_learned_potential_A": [[-1.57, 10.56, 7.06], [-0.6, 7.38, 7.06], [-4.68, 5.56, 8.33], [-1.83, 8.74, 8.33], [-3.89, 9.69, 8.29], [-2.61, 6.5, 8.29], [-0.55, 7.42, 9.65], [-1.62, 10.61, 9.65], [-3.82, 11.7, 10.48], [-2.69, 8.51, 10.48], [-4.07, 7.21, 11.77], [-2.45, 10.39, 11.77], [-0.37, 9.42, 11.78], [-6.14, 6.23, 11.78], [-2.68, 8.5, 13.06], [-3.83, 11.68, 13.06], [-1.66, 10.61, 13.93], [-0.51, 7.43, 13.93], [-4.61, 5.54, 15.2], [-1.9, 8.72, 15.2], [-3.97, 9.69, 15.2], [-2.54, 6.5, 15.2], [-0.51, 7.43, 16.48], [-1.66, 10.61, 16.48], [-3.83, 11.68, 17.34], [-2.68, 8.5, 17.34], [-4.07, 7.2, 18.62], [-2.44, 10.39, 18.62], [-0.37, 9.42, 18.62], [-6.14, 6.24, 18.62], [-2.68, 8.5, 19.9], [-3.83, 11.68, 19.9], [-1.66, 10.61, 20.76], [-0.51, 7.43, 20.76], [-4.61, 5.53, 22.04], [-1.9, 8.72, 22.04], [-3.97, 9.69, 22.04], [-2.54, 6.5, 22.04], [-0.53, 7.41, 23.35], [-1.65, 10.6, 23.34], [-3.79, 11.68, 24.17], [-2.73, 8.5, 24.16], [-4.01, 7.18, 25.5], [-2.51, 10.36, 25.49], [-0.44, 9.42, 25.54], [-6.07, 6.24, 25.54], [-2.74, 8.53, 26.71], [-3.76, 11.72, 26.72], [2.77, 4.19, 7.06], [-4.94, 7.38, 7.06], [-4.68, 11.93, 8.33], [-6.17, 8.74, 8.33], [0.45, 3.32, 8.29], [-6.95, 6.5, 8.29], [-4.89, 7.42, 9.65], [2.72, 4.24, 9.65], [0.52, 5.33, 10.48], [-7.03, 8.51, 10.48], [0.27, 0.84, 11.77], [1.89, 4.02, 11.77], [-4.71, 9.42, 11.78], [2.54, 6.23, 11.78], [-7.02, 8.5, 13.06], [0.51, 5.31, 13.06], [2.68, 4.24, 13.93], [-4.85, 7.43, 13.93], [-4.61, 11.91, 15.2], [-6.24, 8.72, 15.2], [0.37, 3.32, 15.2], [-6.88, 6.5, 15.2], [-4.85, 7.43, 16.48], [2.68, 4.24, 16.48], [0.51, 5.31, 17.34], [-7.02, 8.5, 17.34], [0.27, 0.83, 18.62], [1.9, 4.02, 18.62], [-4.71, 9.42, 18.62], [2.54, 6.24, 18.62], [-7.02, 8.5, 19.9], [0.51, 5.31, 19.9], [2.68, 4.24, 20.76], [-4.85, 7.43, 20.76], [-4.61, 11.9, 22.04], [-6.24, 8.72, 22.04], [0.37, 3.32, 22.04], [-6.88, 6.5, 22.04], [-4.86, 7.41, 23.35], [2.7, 4.22, 23.35], [0.56, 5.32, 24.16], [-7.07, 8.5, 24.17], [0.34, 0.81, 25.5], [1.83, 3.99, 25.49], [-4.79, 9.42, 25.56], [2.61, 6.23, 25.56], [-7.09, 8.53, 26.72], [0.57, 5.35, 26.72], [-1.57, 4.19, 7.06], [-0.6, 1.01, 7.06], [-0.34, 5.56, 8.33], [-1.83, 2.38, 8.33], [-3.89, 3.32, 8.29], [1.73, 6.5, 8.29], [-0.55, 1.05, 9.65], [-1.62, 4.24, 9.65], [-3.82, 5.33, 10.48], [-2.69, 2.14, 10.48], [0.27, 7.21, 11.77], [-2.45, 4.02, 11.77], [-0.37, 3.05, 11.78], [-1.8, 6.23, 11.78], [-2.68, 2.13, 13.06], [-3.83, 5.31, 13.06], [-1.66, 4.24, 13.93], [-0.51, 1.06, 13.93], [-0.27, 5.54, 15.2], [-1.9, 2.35, 15.2], [-3.97, 3.32, 15.2], [1.8, 6.5, 15.2], [-0.51, 1.06, 16.48], [-1.66, 4.24, 16.48], [-3.83, 5.31, 17.34], [-2.68, 2.13, 17.34], [0.27, 7.2, 18.62], [-2.44, 4.02, 18.62], [-0.37, 3.05, 18.62], [-1.8, 6.24, 18.62], [-2.68, 2.13, 19.9], [-3.83, 5.31, 19.9], [-1.66, 4.24, 20.76], [-0.51, 1.06, 20.76], [-0.28, 5.53, 22.04], [-1.9, 2.35, 22.04], [-3.97, 3.32, 22.04], [1.8, 6.5, 22.04], [-0.53, 1.04, 23.35], [-1.65, 4.22, 23.35], [-3.78, 5.32, 24.17], [-2.72, 2.13, 24.17], [0.34, 7.18, 25.49], [-2.51, 3.99, 25.49], [-0.44, 3.05, 25.54], [-1.73, 6.23, 25.55], [-2.75, 2.17, 26.72], [-3.77, 5.35, 26.72], [0.02, 7.81, 40.94], [-3.66, 2.97, 39.14], [-1.03, 9.16, 39.14], [0.02, 7.8, 37.55], [-3.66, 2.97, 35.92], [-1.03, 9.16, 35.92], [0.02, 7.8, 34.28], [-3.66, 2.97, 32.69], [-1.02, 9.16, 32.69], [0.01, 7.81, 30.94], [-3.67, 2.98, 29.43], [-1.04, 9.16, 29.43], [-4.71, 4.33, 40.94], [-4.06, 5.87, 39.14], [-5.76, 5.68, 39.14], [-4.72, 4.33, 37.55], [-4.06, 5.87, 35.92], [-5.76, 5.68, 35.92], [-4.71, 4.33, 34.28], [-4.05, 5.87, 32.68], [-5.76, 5.68, 32.69], [-4.72, 4.33, 30.94], [-4.07, 5.88, 29.44], [-5.78, 5.69, 29.43], [-2.34, 6.07, 40.94], [-1.69, 7.61, 39.14], [-3.39, 7.42, 39.14], [-2.35, 6.07, 37.55], [-1.69, 7.61, 35.92], [-3.4, 7.42, 35.92], [-2.35, 6.07, 34.28], [-1.68, 7.6, 32.68], [-3.39, 7.42, 32.68], [-2.36, 6.07, 30.94], [-1.7, 7.61, 29.43], [-3.41, 7.42, 29.44], [-7.47, 5.49, 40.94], [-6.82, 7.03, 39.14], [0.16, 0.47, 39.14], [-3.14, 11.86, 37.55], [-6.82, 7.03, 35.92], [0.15, 0.47, 35.92], [-7.47, 5.49, 34.28], [-6.81, 7.02, 32.69], [0.16, 0.47, 32.68], [-3.15, 11.86, 30.94], [-6.83, 7.03, 29.43], [0.14, 0.47, 29.44], [-5.11, 7.23, 40.94], [-4.45, 8.76, 39.14], [-6.16, 8.58, 39.14], [-5.11, 7.22, 37.55], [-4.45, 8.76, 35.92], [-6.16, 8.58, 35.92], [-5.11, 7.22, 34.28], [-4.45, 8.76, 32.69], [-6.15, 8.58, 32.69], [-5.12, 7.23, 30.95], [-4.47, 8.77, 29.42], [-6.17, 8.58, 29.44], [-2.74, 8.97, 40.94], [-2.08, 10.5, 39.14], [-3.79, 10.31, 39.14], [-2.74, 8.96, 37.55], [-2.08, 10.5, 35.92], [-3.79, 10.32, 35.92], [-2.74, 8.96, 34.28], [-2.08, 10.5, 32.68], [-3.78, 10.31, 32.68], [-2.75, 8.96, 30.94], [-2.1, 10.5, 29.43], [-3.81, 10.31, 29.43], [2.78, 6.65, 40.94], [-0.9, 1.82, 39.14], [1.73, 8.0, 39.14], [2.78, 6.65, 37.55], [-0.9, 1.82, 35.92], [1.73, 8.0, 35.92], [2.78, 6.64, 34.28], [-0.9, 1.81, 32.69], [1.74, 8.0, 32.68], [2.77, 6.65, 30.94], [-0.91, 1.82, 29.42], [1.72, 8.0, 29.42], [0.81, 2.02, 40.94], [1.47, 3.55, 39.14], [-0.24, 3.36, 39.14], [0.81, 2.01, 37.55], [1.47, 3.55, 35.92], [-0.24, 3.37, 35.92], [0.81, 2.01, 34.28], [1.47, 3.55, 32.68], [-0.23, 3.36, 32.69], [0.8, 2.01, 30.94], [1.46, 3.56, 29.44], [-0.25, 3.37, 29.42], [-5.5, 10.12, 40.94], [-4.85, 11.66, 39.14], [2.13, 5.1, 39.14], [-5.51, 10.12, 37.55], [-4.85, 11.66, 35.92], [2.13, 5.1, 35.92], [-5.5, 10.12, 34.28], [-4.84, 11.66, 32.68], [2.13, 5.1, 32.69], [-5.51, 10.12, 30.95], [-4.86, 11.66, 29.43], [2.12, 5.1, 29.43], [-1.95, 3.17, 40.94], [-1.29, 4.71, 39.14], [-3.0, 4.52, 39.14], [-1.95, 3.17, 37.55], [-1.3, 4.71, 35.92], [-3.0, 4.53, 35.92], [-1.95, 3.17, 34.28], [-1.29, 4.71, 32.68], [-3.0, 4.52, 32.68], [-1.96, 3.17, 30.94], [-1.31, 4.71, 29.42], [-3.02, 4.52, 29.44], [0.42, 4.91, 40.94], [1.07, 6.45, 39.14], [-0.63, 6.26, 39.14], [0.41, 4.91, 37.55], [1.07, 6.45, 35.92], [-0.64, 6.26, 35.92], [0.42, 4.91, 34.28], [1.08, 6.45, 32.68], [-0.63, 6.26, 32.68], [0.4, 4.91, 30.94], [1.06, 6.45, 29.44], [-0.65, 6.26, 29.43]], "relaxed_positions_A": [[-1.57, 10.56, 7.06], [-0.6, 7.38, 7.06], [-4.68, 5.56, 8.33], [-1.83, 8.74, 8.33], [-3.89, 9.69, 8.29], [-2.61, 6.5, 8.29], [-0.55, 7.42, 9.65], [-1.62, 10.61, 9.65], [-3.82, 11.7, 10.48], [-2.69, 8.51, 10.48], [-4.07, 7.21, 11.77], [-2.45, 10.39, 11.77], [-0.37, 9.42, 11.78], [-6.14, 6.23, 11.78], [-2.68, 8.5, 13.06], [-3.83, 11.68, 13.06], [-1.66, 10.61, 13.93], [-0.51, 7.43, 13.93], [-4.61, 5.54, 15.2], [-1.9, 8.72, 15.2], [-3.97, 9.69, 15.2], [-2.54, 6.5, 15.2], [-0.51, 7.43, 16.48], [-1.66, 10.61, 16.48], [-3.83, 11.68, 17.34], [-2.68, 8.5, 17.34], [-4.07, 7.2, 18.62], [-2.44, 10.39, 18.62], [-0.37, 9.42, 18.62], [-6.14, 6.24, 18.62], [-2.68, 8.5, 19.9], [-3.83, 11.68, 19.9], [-1.66, 10.61, 20.76], [-0.51, 7.43, 20.76], [-4.62, 5.54, 22.03], [-1.89, 8.72, 22.04], [-3.97, 9.69, 22.03], [-2.54, 6.51, 22.03], [-0.53, 7.41, 23.34], [-1.64, 10.6, 23.34], [-3.78, 11.68, 24.15], [-2.73, 8.5, 24.15], [-4.0, 7.17, 25.46], [-2.51, 10.36, 25.47], [-0.44, 9.41, 25.51], [-6.07, 6.24, 25.51], [-2.75, 8.53, 26.7], [-3.75, 11.72, 26.7], [2.77, 4.19, 7.06], [-4.94, 7.38, 7.06], [-4.68, 11.93, 8.33], [-6.17, 8.74, 8.33], [0.45, 3.32, 8.29], [-6.95, 6.5, 8.29], [-4.89, 7.42, 9.65], [2.72, 4.24, 9.65], [0.52, 5.33, 10.48], [-7.03, 8.51, 10.48], [0.27, 0.84, 11.77], [1.89, 4.02, 11.77], [-4.71, 9.42, 11.78], [2.54, 6.23, 11.78], [-7.02, 8.5, 13.06], [0.51, 5.31, 13.06], [2.68, 4.24, 13.93], [-4.85, 7.43, 13.93], [-4.61, 11.91, 15.2], [-6.24, 8.72, 15.2], [0.37, 3.32, 15.2], [-6.88, 6.5, 15.2], [-4.85, 7.43, 16.48], [2.68, 4.24, 16.48], [0.51, 5.31, 17.34], [-7.02, 8.5, 17.34], [0.27, 0.83, 18.62], [1.9, 4.02, 18.62], [-4.71, 9.42, 18.62], [2.54, 6.24, 18.62], [-7.02, 8.5, 19.9], [0.51, 5.31, 19.9], [2.68, 4.24, 20.76], [-4.85, 7.43, 20.76], [-4.62, 11.91, 22.04], [-6.23, 8.72, 22.04], [0.37, 3.32, 22.03], [-6.88, 6.51, 22.03], [-4.87, 7.41, 23.33], [2.7, 4.23, 23.34], [0.56, 5.32, 24.14], [-7.07, 8.5, 24.14], [0.34, 0.8, 25.46], [1.82, 3.98, 25.46], [-4.79, 9.41, 25.52], [2.61, 6.23, 25.52], [-7.1, 8.53, 26.7], [0.57, 5.34, 26.69], [-1.57, 4.19, 7.06], [-0.6, 1.01, 7.06], [-0.34, 5.56, 8.33], [-1.83, 2.38, 8.33], [-3.89, 3.32, 8.29], [1.73, 6.5, 8.29], [-0.55, 1.05, 9.65], [-1.62, 4.24, 9.65], [-3.82, 5.33, 10.48], [-2.69, 2.14, 10.48], [0.27, 7.21, 11.77], [-2.45, 4.02, 11.77], [-0.37, 3.05, 11.78], [-1.8, 6.23, 11.78], [-2.68, 2.13, 13.06], [-3.83, 5.31, 13.06], [-1.66, 4.24, 13.93], [-0.51, 1.06, 13.93], [-0.27, 5.54, 15.2], [-1.9, 2.35, 15.2], [-3.97, 3.32, 15.2], [1.8, 6.5, 15.2], [-0.51, 1.06, 16.48], [-1.66, 4.24, 16.48], [-3.83, 5.31, 17.34], [-2.68, 2.13, 17.34], [0.27, 7.2, 18.62], [-2.44, 4.02, 18.62], [-0.37, 3.05, 18.62], [-1.8, 6.24, 18.62], [-2.68, 2.13, 19.9], [-3.83, 5.31, 19.9], [-1.66, 4.24, 20.76], [-0.51, 1.06, 20.76], [-0.28, 5.54, 22.03], [-1.89, 2.35, 22.03], [-3.97, 3.32, 22.03], [1.79, 6.51, 22.03], [-0.53, 1.04, 23.34], [-1.64, 4.23, 23.33], [-3.78, 5.32, 24.14], [-2.73, 2.13, 24.14], [0.34, 7.17, 25.46], [-2.51, 3.99, 25.46], [-0.45, 3.04, 25.51], [-1.73, 6.23, 25.51], [-2.75, 2.16, 26.69], [-3.77, 5.34, 26.69], [0.02, 7.81, 40.94], [-3.66, 2.97, 39.15], [-1.03, 9.16, 39.15], [0.02, 7.8, 37.56], [-3.66, 2.97, 35.93], [-1.03, 9.16, 35.93], [0.02, 7.8, 34.29], [-3.66, 2.97, 32.71], [-1.03, 9.16, 32.7], [0.02, 7.8, 30.95], [-3.66, 2.96, 29.48], [-1.03, 9.17, 29.46], [-4.71, 4.33, 40.94], [-4.06, 5.87, 39.15], [-5.76, 5.68, 39.15], [-4.72, 4.33, 37.56], [-4.06, 5.87, 35.93], [-5.77, 5.68, 35.93], [-4.71, 4.33, 34.29], [-4.06, 5.87, 32.7], [-5.77, 5.68, 32.7], [-4.71, 4.33, 30.95], [-4.06, 5.85, 29.47], [-5.77, 5.7, 29.46], [-2.35, 6.07, 40.94], [-1.69, 7.61, 39.15], [-3.4, 7.42, 39.15], [-2.35, 6.07, 37.56], [-1.69, 7.61, 35.93], [-3.4, 7.42, 35.93], [-2.35, 6.06, 34.29], [-1.69, 7.61, 32.7], [-3.4, 7.42, 32.7], [-2.35, 6.06, 30.94], [-1.69, 7.59, 29.46], [-3.4, 7.43, 29.47], [-7.48, 5.49, 40.94], [-6.82, 7.03, 39.15], [0.15, 0.47, 39.15], [-3.14, 11.86, 37.56], [-6.82, 7.03, 35.93], [0.15, 0.47, 35.93], [-7.48, 5.49, 34.29], [-6.82, 7.03, 32.7], [0.15, 0.47, 32.7], [-3.14, 11.85, 30.94], [-6.82, 7.01, 29.47], [0.15, 0.48, 29.47], [-5.11, 7.23, 40.94], [-4.45, 8.76, 39.15], [-6.16, 8.58, 39.15], [-5.11, 7.22, 37.56], [-4.45, 8.76, 35.93], [-6.16, 8.58, 35.93], [-5.11, 7.22, 34.29], [-4.45, 8.76, 32.7], [-6.16, 8.58, 32.7], [-5.11, 7.22, 30.95], [-4.45, 8.75, 29.47], [-6.16, 8.59, 29.47], [-2.74, 8.96, 40.94], [-2.09, 10.5, 39.15], [-3.79, 10.31, 39.15], [-2.75, 8.96, 37.56], [-2.09, 10.5, 35.93], [-3.79, 10.32, 35.93], [-2.74, 8.96, 34.29], [-2.09, 10.5, 32.7], [-3.79, 10.31, 32.7], [-2.74, 8.96, 30.94], [-2.08, 10.48, 29.46], [-3.79, 10.33, 29.47], [2.78, 6.65, 40.94], [-0.9, 1.81, 39.15], [1.73, 8.0, 39.15], [2.78, 6.65, 37.56], [-0.9, 1.82, 35.93], [1.73, 8.0, 35.93], [2.78, 6.64, 34.29], [-0.9, 1.82, 32.7], [1.73, 8.0, 32.71], [2.78, 6.64, 30.95], [-0.9, 1.8, 29.46], [1.73, 8.01, 29.47], [0.81, 2.02, 40.94], [1.46, 3.55, 39.15], [-0.24, 3.36, 39.15], [0.8, 2.01, 37.56], [1.46, 3.55, 35.93], [-0.24, 3.37, 35.93], [0.81, 2.01, 34.29], [1.47, 3.55, 32.7], [-0.24, 3.36, 32.7], [0.81, 2.01, 30.94], [1.47, 3.54, 29.47], [-0.24, 3.38, 29.46], [-5.5, 10.12, 40.94], [-4.85, 11.66, 39.15], [2.13, 5.1, 39.15], [-5.51, 10.12, 37.56], [-4.85, 11.66, 35.93], [2.12, 5.1, 35.93], [-5.5, 10.12, 34.29], [-4.85, 11.66, 32.7], [2.12, 5.1, 32.7], [-5.5, 10.12, 30.95], [-4.85, 11.64, 29.47], [2.13, 5.12, 29.46], [-1.95, 3.17, 40.94], [-1.3, 4.71, 39.15], [-3.0, 4.52, 39.15], [-1.96, 3.17, 37.56], [-1.3, 4.71, 35.93], [-3.0, 4.52, 35.93], [-1.95, 3.17, 34.29], [-1.3, 4.71, 32.7], [-3.0, 4.52, 32.7], [-1.95, 3.17, 30.95], [-1.3, 4.69, 29.46], [-3.0, 4.53, 29.47], [0.41, 4.91, 40.94], [1.07, 6.45, 39.15], [-0.64, 6.26, 39.15], [0.41, 4.91, 37.56], [1.07, 6.45, 35.93], [-0.64, 6.26, 35.93], [0.41, 4.91, 34.29], [1.07, 6.45, 32.7], [-0.64, 6.26, 32.7], [0.41, 4.91, 30.94], [1.07, 6.44, 29.47], [-0.64, 6.28, 29.46]], "largest_force_eV_per_A": 0.066}, "run_times": ["structure search with the learned potential PET-MAD and D3 (276 atoms): 617 s on 16 vCPUs (AMD EPYC).", "r²SCAN+rVV10 potentials and edges of a bulk crystal in our DFT code (16 atoms): 5 s on 16 vCPUs (AMD EPYC).", "HSE06 band edges of a bulk crystal in our DFT code (16 atoms): 9 s on 16 vCPUs (Intel Xeon).", "r²SCAN+rVV10 relaxation of a slab in our DFT code, 6 runs (132 to 276 atoms): 46 to 1,845 s each on 16 vCPUs (AMD EPYC).", "r²SCAN+rVV10 single point of a slab in our DFT code, 2 runs (276 atoms): 197 to 302 s each on 60 vCPUs (Intel Xeon).", "r²SCAN+rVV10 single point of a slab in our DFT code, 3 runs (132 to 144 atoms): 52 to 160 s each on 16 vCPUs (AMD EPYC, Intel Xeon)."]}